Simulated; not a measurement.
{"formula": "MgNi4Si2", "space_group": "I4/mcm", "property": "Bader charges", "method": {"name": "r²SCAN, with Bader's analysis of the density", "program": "our DFT code", "known_error": "In our tests on over 100 crystals, our DFT code's and VASP's mean charges of an element differed by 0.01 e in the median, and by about 0.3 e at most, in perchlorates, where our DFT code's match a calculation with all the electrons."}, "notes": ["A Bader charge is not an oxidation state: in a salt it's usually smaller, and in an alloy it also counts how the atoms share the space.", "Our own script averages the atoms' charges, and gives any maximum of the density on a bond between two like atoms of a non-metal or metalloid to those atoms.", "Electrons between the atoms, as in an electride, count as an atom's unless the density has a maximum there."], "values": {"mean_charges_e": {"Mg": 1.62, "Ni": -0.57, "Si": 0.33}, "mean_basin_volumes_Å3": {"Mg": 6.1, "Ni": 13.4, "Si": 13.6}}, "structure": {"cell": {"a": 6.848, "c": 7.432}, "sites": [["Mg", "4a", 0, 0, 0.25], ["Ni", "16l", 0.1462, 0.6462, 0.1604], ["Si", "8h", 0.3492, 0.8492, 0]], "relaxed_in": "r²SCAN", "starting_structure": "a guess, made by putting other elements into a structure that a learned potential had relaxed, and scaling its cell"}, "ground_state": {"method": "r²SCAN", "program": "our DFT code", "energy_above_hull_meV_per_atom": 85, "magnetic_order": "none"}, "run_times": {"this_property": ["Our DFT code, r²SCAN single point with Bader charges (14 atoms, 8×8×8 k-mesh): 44 s on 4 vCPUs (AMD EPYC)."]}}